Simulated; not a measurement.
{"reaction": "Ir(MeCp)(chd) + HCl → Ir(chd)Cl + MeCpH", "what": "Protolysis in the gas: the Cl of HCl takes the place of MeCp on Ir, and that leaves with its H.", "abbreviations": {"MeCpH": "1-methylcyclopentadiene, C6H8", "MeCp": "methylcyclopentadienyl, C6H7", "chd": "1,3-cyclohexadiene, C6H8"}, "about": "One reaction of two uncharged molecules in the gas. The first is a precursor for atomic layer or chemical vapour deposition, a fragment of one or the product of its earlier exchanges, and the other a co-reactant, etchant, by-product or radical that it may meet. Such reactions run where doses overlap, and are only analogues of those on a surface. The reaction was listed by rule, so the same pair may react faster in another way, and its molecules may never have been made. Each is taken as a monomer, though some, such as BH3 and many of Al's, dimerise. Formulas show which atoms are joined, and no multiple bonds.", "method": {"program": "PySCF 2.15.1, in Gaussian basis sets with density fitting. Elements beyond Kr have scalar-relativistic core potentials, and lighter ones no relativity.", "search": "The learned potential OrbMol-v2 searched each molecule's shapes, conformers and spins. It sought the path from random guesses with the bonds half made, and by drawing the free molecules together, and followed each saddle down on both sides. Isomers of one complex are taken to interconvert freely.", "structures": "The lowest few forms of each molecule and the lowest path's saddles were relaxed in ωB97X-D3(BJ), in def2-TZVP with def2-SVP on C and H. So were that path's intermediates, and the reactants' complex and the deepest one where the potential binds them by over 34 kJ/mol, in one whole spin. That functional also gave the harmonic vibrations (by finite differences), the dipoles, the Mayer bond orders and the Hirshfeld charges, whose free atoms are spherical, spin-restricted Hartree–Fock ones.", "energies": "Single points on those structures in def2-TZVPD, with no counterpoise correction. ωB97M-V is the main method, and each molecule has the spin that is lowest in it. Open shells are unrestricted, and so is a singlet saddle, pair's complex or molecule with a partly filled d shell, where ωB97X-D3(BJ) finds that lower. Those states were tested for stability only in that functional, from which the others start. The d⁰ molecules of Cr, Ru and Os were tested too, unless a doubt says otherwise, but are taken as open shells only where all four functionals prefer that by 8 kJ/mol or more, since exact exchange favours it. Other singlet molecules are restricted and untested. r²SCAN has no exact exchange, and usually puts barriers too low. Spin–orbit coupling is left out, but for the levels of free O, OH and halogen atoms, which are from separate first-order PBE0 runs in our DFT code.", "thermal_terms": "Ideal gases at 1 bar, of rigid rotors with unscaled harmonic vibrations, each in one conformer. The entropy of modes under about 100 cm⁻¹ is damped by Grimme's formula. All the methods share these terms.", "rates": "Transition-state theory from the free reactants over each saddle, with Eckart's tunnelling. That is in series with their meeting, as hard spheres 5 Å across, and with the products' parting, by detailed balance with such a meeting (or for a single product, with its falling apart at kT/h). They're forward rates, in the limit of high pressure, with any complex in a steady state. An error of 10 kJ/mol changes one eightfold at 300 °C. The shared entropies' error can be tenfold too, and isn't in the spread."}, "known_errors": ["Against measurements on small molecules, ωB97M-V missed three of our five marks. Its reaction enthalpies are off by 7 kJ/mol on average (8%) in 27 cases with no transition metal, which passed, and by 20 (24%) in 14 with one, which missed. Its 16 rates of abstraction are off threefold on average, which passed. Its 12 other rates are off twentyfold, and their changes between like cases by 106%, which missed. The worst are its only two of transition metals: Ti(NMe2)4 with NH3 is ten million times too slow, for no known reason, and Fe(CO)4 with H2, which changes spin, 20,000 times too fast. Its 20 activation energies are off by 7 kJ/mol (42%), which missed. In that order CCSD(T), which lacks that Ti case, is off by 6%, 16%, elevenfold, eightfold and 21%. Four more cases have no calculated rate. Nearly all the rates are of silanes and germanes, and none is of Mo, W, Ru, Rh or Ir, nor of an exchange between centres, a silylation, an addition to an oxo or a transfer of O.", "In 47 random cases with a rate, most of them small, a separate search from other random starts gave one over ten times higher in 1 (2%), by 300,000 times, and over ten times lower in 2.", "DFT refines only the potential's lowest saddle for a stage, unless that fails. "], "molecules": {"Ir(MeCp)(chd)": {"spin": "singlet", "reacting_bonds": ["Ir–C 2.18 Å, order 0.49; summed over that group's 5 donor atoms, 2.12"], "charges_e": ["Ir +0.15"], "dipole_D": 1.13, "symmetry_number": 1}, "HCl": {"spin": "singlet", "reacting_bonds": ["H–Cl 1.28 Å, order 0.99"], "dipole_D": 1.26, "symmetry_number": 1}, "Ir(chd)Cl": {"spin": "singlet", "reacting_bonds": ["Ir–Cl 2.24 Å, order 0.96"], "charges_e": ["Ir +0.15"], "dipole_D": 4.55, "symmetry_number": 1}, "MeCpH": {"spin": "singlet", "reacting_bonds": ["H–C 1.11 Å, order 0.92"], "dipole_D": 0.74, "symmetry_number": 1}}, "reaction_enthalpy_at_298_K_kJ_mol": {"ωB97M-V": 109.7, "PW6B95-D3(BJ)": 101.7, "PBE0-D3(BJ)": 101.7, "r²SCAN-D4": 87.2, "range": "22.5 kJ/mol, 22% of their mean size", "signs": "agree"}, "of_which_zero_point_kJ_mol": 7.8, "reaction_entropy_at_298_K_J_mol_K": 53.6, "ωB97M-V_reaction_free_energy_at_1_bar_kJ_mol": {"100 °C": 89.7, "200 °C": 84.6, "300 °C": 79.7, "400 °C": 74.9}, "paths": [{"whole_spin": "singlet", "tries": 224, "path": "The lowest found. A lower one may exist.", "stages": [{"saddle_between": "the reactants' complex and the products' complex, by descents on the potential, whose saddle is like this one", "imaginary_mode_cm-1": "256i", "enthalpy_over_the_free_reactants_at_298_K_kJ_mol": {"ωB97M-V": 117.5, "PW6B95-D3(BJ)": 109.2, "PBE0-D3(BJ)": 104.3, "r²SCAN-D4": 91.8, "range": "25.7 kJ/mol, 24% of their mean size", "signs": "agree"}, "of_which_zero_point_kJ_mol": 7.3, "entropy_at_298_K_J_mol_K": -146.9, "parting": ["Ir–C 2.21 Å, order 0.42; summed over that group's 5 donor atoms, 1.81", "H–Cl 2.05 Å, order 0.21"], "forming": ["Ir–Cl 3.43 Å, order 0.17", "H–C 1.17 Å, order 0.73"], "charge_on_the_first_reactants_atoms_e": 0.53, "structure_Å": "Ir 0.00 0.00 0.00; C -1.90 -2.15 -1.77; H -2.37 -3.15 -1.73; H -2.69 -1.40 -1.62; H -1.44 -2.02 -2.76; C -0.91 -2.02 -0.67; C -1.29 -1.89 0.77; H -1.97 -2.65 1.18; C 0.02 -1.68 1.46; H 0.13 -1.54 2.54; C 1.07 -1.85 0.56; H 2.14 -1.86 0.79; C 0.49 -2.01 -0.77; H 1.06 -2.12 -1.70; C -0.15 1.63 -1.32; H -0.84 1.62 -2.17; C -0.56 2.07 -0.03; H -1.62 2.27 0.17; C 0.39 1.85 1.02; H 0.01 1.98 2.04; C 1.86 2.19 0.82; H 2.01 3.27 1.00; H 2.45 1.66 1.58; C 2.31 1.80 -0.60; H 2.61 2.68 -1.19; H 3.19 1.14 -0.56; C 1.19 1.07 -1.32; H 1.49 0.55 -2.24; Cl -3.40 0.42 0.20; H -2.00 -0.95 0.80"}], "lowest_complexes_found": [{"what": "the reactants' complex", "enthalpy_over_the_free_reactants_at_298_K_kJ_mol": {"ωB97M-V": -25.5, "PW6B95-D3(BJ)": -25.1, "PBE0-D3(BJ)": -28.7, "r²SCAN-D4": -29.1, "range": "4.0 kJ/mol, 15% of their mean size", "signs": "agree"}, "entropy_at_298_K_J_mol_K": -131.3, "parting": ["Ir–C 2.18 Å, order 0.47; summed over that group's 5 donor atoms, 2.10", "H–Cl 1.30 Å, order 0.90"], "forming": ["Ir–Cl 3.83 Å, order 0.03", "H–C 2.63 Å, order 0.00"], "charge_on_the_first_reactants_atoms_e": 0.06}]}], "rates": {"°C": [100, 200, 300, 400], "log10_rate_constant_cm3_per_molecule_and_s": {"ωB97M-V": [-30.6, -27.0, -24.6, -22.9], "PW6B95-D3(BJ)": [-29.4, -26.0, -23.8, -22.3], "PBE0-D3(BJ)": [-28.7, -25.5, -23.4, -21.9], "r²SCAN-D4": [-27.0, -24.1, -22.3, -20.9], "range": [3.6, 2.9, 2.3, 2.0]}, "ωB97M-V_log10_chance_per_collision": [-21.1, -17.6, -15.3, -13.6], "ωB97M-V_limited_at_300_°C_by": "a saddle", "ωB97M-V_tunnelling_factor_at_the_highest_saddle": [1.0, 1.0, 1.0, 1.0]}, "run_times": ["search over shapes, conformers and spins, with the learned potential OrbMol-v2 (28 atoms): 219 s on 16 vCPUs (AMD EPYC).", "ωB97X-D3(BJ) relaxations and vibrations, and single points in four functionals, in PySCF, 2 runs (16 to 28 atoms): 813 to 4,936 s each on 8 vCPUs (AMD EPYC, Intel Xeon).", "search over shapes, conformers and spins, with the learned potential OrbMol-v2, 3 runs (2 to 16 atoms): 10 to 47 s each on 4 vCPUs (AMD EPYC).", "ωB97X-D3(BJ) relaxations and vibrations, and single points in four functionals, in PySCF, 2 runs (2 to 14 atoms): 8 to 354 s each on 4 vCPUs (AMD EPYC).", "search for a reaction's path, with the learned potential OrbMol-v2, 2 runs (30 atoms): 1,056 to 2,451 s each on 16 vCPUs (AMD EPYC, Intel Xeon).", "ωB97X-D3(BJ) saddle search and vibrations, and single points in four functionals, in PySCF (30 atoms): 2,886 s on 16 vCPUs (Intel Xeon).", "ωB97X-D3(BJ) relaxation of a complex, its vibrations, and single points in four functionals, in PySCF (30 atoms): 3,883 s on 16 vCPUs (AMD EPYC)."]}